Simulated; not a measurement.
{"series": "Adsorption of the hydrides of C, N, O and F on a free monolayer of MoS₂, beyond DFT", "what_changes": "the element", "about": "These values are gathered from the members' own records, and the series may have further members that aren't given here. A pair of members is compared in the methods that have both. The methods disagree on it if two put it in opposite orders, each by more than any stated margin, and it's otherwise too close to tell if one is within that margin. Signs are counted likewise. A percentage is null where the mean size is within the margin. Agreement between methods doesn't show that they're right.", "quantities": [{"quantity": "adsorption energy, in eV", "methods_and_checks": ["Plane-wave PAW DFT, with one adsorbate in a periodic slab's cell. A learned potential proposed the poses, r²SCAN+rVV10 relaxed the best, and the other functionals took its lowest structure, which they relaxed again on metals and left as it was elsewhere, so another form may be lower in them. Each value is for the lowest structure found in which the adsorbate stays whole, counted from the clean slab and the free adsorbate, and is negative for binding. A member that reacted in every start, or in effect in its lowest structure, is missing. Reactions weren't searched for and no barrier was calculated, so a member with no remark on a lower product may be only metastable too. Members can also differ in their cell, as each one's coverage shows, and unlike surfaces in their slab's thickness and in how fully they're ended. The methods beyond DFT are single points on r²SCAN+rVV10's structures. The RPA takes the whole slab and PBEsol's orbitals, and rSE adds renormalised single excitations. A CCSD(T)-corrected value is RPA+rSE's on the slab, or failing that r²SCAN+rVV10's, plus CCSD(T)'s difference from it on a capped cluster."], "members": [{"member": "CH4", "note": "0.7 per nm²; no bond to the surface; in r²SCAN+rVV10 its class is unchecked against measurements; in RPA+rSE its class is unchecked against measurements", "RPA+rSE": -0.11, "RPA": -0.09, "r²SCAN+rVV10": -0.12, "rev-vdW-DF2": -0.12, "RPBE-D3": -0.15, "HSE06-D3": -0.17, "ωB97M-V": -0.14}, {"member": "NH3", "note": "0.7 per nm²; no bond to the surface; in r²SCAN+rVV10 its class is unchecked against measurements; in RPA+rSE its class is unchecked against measurements; a value beyond DFT has a doubt", "RPA+rSE": -0.18, "RPA": -0.09, "r²SCAN+rVV10": -0.17, "rev-vdW-DF2": -0.17, "RPBE-D3": -0.15, "HSE06-D3": -0.19, "ωB97M-V": -0.18}, {"member": "H2O", "note": "0.7 per nm²; no bond to the surface; in r²SCAN+rVV10 its class is unchecked against measurements; in RPA+rSE its class is unchecked against measurements; a value beyond DFT has a doubt", "RPA+rSE": -0.14, "RPA": -0.07, "r²SCAN+rVV10": -0.14, "rev-vdW-DF2": -0.13, "RPBE-D3": -0.14, "HSE06-D3": -0.16, "ωB97M-V": -0.14}, {"member": "HF", "note": "0.7 per nm²; hydrogen-bonded; in r²SCAN+rVV10 its class is unchecked against measurements; in RPA+rSE its class is unchecked against measurements; a value beyond DFT has a doubt", "RPA+rSE": -0.12, "RPA": -0.07, "r²SCAN+rVV10": -0.16, "rev-vdW-DF2": -0.14, "RPBE-D3": -0.14, "HSE06-D3": -0.16, "ωB97M-V": -0.13}], "agreement": {"margin": 0.05, "all methods": {"on_each_member's_sign": {"agree": 4, "disagree": 0}, "on_each_pair's_order": {"agree": 0, "disagree": 0, "too_close_to_tell": 6}}, "RPA against RPA+rSE": {"on_each_member's_sign": {"agree": 4, "disagree": 0}, "on_each_pair's_order": {"agree": 0, "disagree": 0, "too_close_to_tell": 6}, "mean_difference": 0.0575, "mean_absolute_difference_as_percent_of_the_mean_size": 41.8, "mean_absolute_difference_in_changes_between_members_as_percent_of_their_mean_size": null}, "r²SCAN+rVV10 against RPA+rSE": {"on_each_member's_sign": {"agree": 4, "disagree": 0}, "on_each_pair's_order": {"agree": 0, "disagree": 0, "too_close_to_tell": 6}, "mean_difference": -0.01, "mean_absolute_difference_as_percent_of_the_mean_size": 10.9, "mean_absolute_difference_in_changes_between_members_as_percent_of_their_mean_size": null}, "rev-vdW-DF2 against RPA+rSE": {"on_each_member's_sign": {"agree": 4, "disagree": 0}, "on_each_pair's_order": {"agree": 0, "disagree": 0, "too_close_to_tell": 6}, "mean_difference": -0.0025, "mean_absolute_difference_as_percent_of_the_mean_size": 9.1, "mean_absolute_difference_in_changes_between_members_as_percent_of_their_mean_size": null}, "RPBE-D3 against RPA+rSE": {"on_each_member's_sign": {"agree": 4, "disagree": 0}, "on_each_pair's_order": {"agree": 0, "disagree": 0, "too_close_to_tell": 6}, "mean_difference": -0.0075, "mean_absolute_difference_as_percent_of_the_mean_size": 16.4, "mean_absolute_difference_in_changes_between_members_as_percent_of_their_mean_size": null}, "HSE06-D3 against RPA+rSE": {"on_each_member's_sign": {"agree": 4, "disagree": 0}, "on_each_pair's_order": {"agree": 0, "disagree": 0, "too_close_to_tell": 6}, "mean_difference": -0.0325, "mean_absolute_difference_as_percent_of_the_mean_size": 23.6, "mean_absolute_difference_in_changes_between_members_as_percent_of_their_mean_size": null}, "ωB97M-V against RPA+rSE": {"on_each_member's_sign": {"agree": 4, "disagree": 0}, "on_each_pair's_order": {"agree": 0, "disagree": 0, "too_close_to_tell": 6}, "mean_difference": -0.01, "mean_absolute_difference_as_percent_of_the_mean_size": 7.3, "mean_absolute_difference_in_changes_between_members_as_percent_of_their_mean_size": null}}}]}